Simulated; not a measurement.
{"property": "the segregation of a surface solute to a step, and its effect on the step's energy", "crystal": "bcc Mo", "terrace": "(110)", "step": "the step along [1-11]", "guest": "Mn", "series": ["Solutes at the step along [1-11] on Mo(110), by the guest", "Mn as a solute at steps, by the surface and its step"], "method": "Plane-wave PAW DFT in VASP 6.6.1, in r²SCAN+rVV10, PBEsol and RPBE, with the datasets Mn_pv and Mo_pv (made for PBE), a cutoff of 400 eV and 0.3 eV of first-order Methfessel–Paxton smearing, from which the energies are extrapolated to none. In rVV10, b is 11.95. PBEsol relaxed the atoms, keeping their symmetry, until no force passed 0.017 eV/Å, with rough real-space projectors and 8 k-points in the whole zone. Each method's energy is a single point on that structure, stretched to the method's own bulk lattice, on 18 k-points in PBEsol and as dense a mesh in the others. The guest began with 8 μB (shared over all its dataset's valence electrons) in every run, with collinear spins, from a density without spin. The guest's moment is that within its PAW sphere. There is no spin–orbit, zero-point or thermal term. No reconstruction was tried, though some real faces and edges have one. The slab is a (5 4 -1) vicinal face of 69 atoms, about 5 layers thick with its lowest 33 atoms held, whose terraces are 11.5 Å wide. It has one guest in each 8.1 Å along the steps. All sites share that cell and k-mesh, and the single points have a dipole correction.", "definitions": "The guest took the place of one Mo atom in the top layer: in the terrace's middle, in the step's edge, or in its foot, which is the lower terrace's first bare row. It was also added against the step, where the next row would begin, and in each sort of hollow in the terrace's middle. Those slabs have one more Mo atom, which is counted at the bulk metal's energy, as if it came from a kink. Deeper sites, kinks and pairs of guests weren't tried, and any of them may lie lower. The binding is the lowest energy in the terrace's middle less the lowest at the step, so a positive one means that the guest gathers at steps. The ratio of occupancies is the Boltzmann factor of that alone, for dilute guests in equilibrium. The change in the step's energy is for moving one guest from the terraces to each 8.1 Å of step. Distances are PBEsol's, with the edge and the terrace's plane taken at the unrelaxed sites, and neighbours' coordinates are along the step, across it towards the lower terrace, and up from the terrace. A change in the work function is from the clean slab's, is converged only to about 0.04 eV, and is left out where a run's density hadn't settled enough for that.", "known_errors": "This method missed our check against 30 observations of whether a guest gathers at steps, which asked it to beat always guessing steps. The sign of r²SCAN+rVV10's binding was right in 27 of the 29 that it was run on, and PBEsol's and RPBE's in 28 of 30, exactly as many as by that guess. Every wrong sign was that of a binding within about 0.06 eV of zero, and r²SCAN+rVV10's for Fe in Pt compared unlike magnetic states. The test is weak: only two of the observed guests stay on terraces, several were seen as rows and not as single atoms, and it doesn't test the binding's size. Those counts are for our usual k-mesh. On a denser one, r²SCAN+rVV10's binding of S on Cu(100) goes from just under zero to 0.02 eV, which makes that sign wrong too. The cell's size is the largest numerical error that we found. In PBEsol tests of guests on Cu, Mo and Ru, terraces about 1.5 times as wide moved the binding by 0.01 to 0.12 eV, which is 5 to 40% of those over 0.1 eV. From five to seven layers, that of Cu in Mo ranged from 0.30 to 0.35 eV. From five to eight, that of In in Cu fell from 0.13 to 0.09 eV, though on a denser k-mesh only from 0.11 to 0.10. Denser meshes moved four guests' bindings by at most 0.02 eV (17%), but that of S on a thinner slab of Cu(100) from 0.03 to 0.06 eV. For 40 guests on Cu and Ag that we chose for their sensitivity to the mesh, one 1.4 times as dense each way as our usual one moved the bindings by a median of 0.03 eV and by at most 0.05 eV, and those over 0.1 eV by 4 to 30%. On Al, a mesh 1.7 times as dense each way as our usual one moved them by up to 0.05 eV, which took that of Ag from 0.25 to 0.20 eV (20%). Relaxing in each method moved those of In and O on Cu, which have no spin, by under 0.01 eV (5%). In r²SCAN+rVV10 it lowered that of Mo in Cu, whose moment differs between methods, by 0.03 eV (19%). Randomly moved starts found no lower site in four cases.", "binding_to_the_step_eV": {"r²SCAN+rVV10": 0.2, "PBEsol": 0.18, "RPBE": 0.16}, "agreement": "The methods agree on its sign, and their range is 22% of their mean.", "energies_relative_to_that_in_the_terrace_eV": {"in the edge": {"r²SCAN+rVV10": -0.2, "PBEsol": -0.18, "RPBE": -0.16}, "in the foot": {"r²SCAN+rVV10": 0.51, "PBEsol": 0.31, "RPBE": 0.37}, "added against the step": {"r²SCAN+rVV10": -0.16, "PBEsol": 0.08, "RPBE": -0.04}, "added on the terrace": {"r²SCAN+rVV10": 0.56, "PBEsol": 0.81, "RPBE": 0.59}}, "lowest_at_the_step": {"r²SCAN+rVV10": "in the edge, or added against the step, within 0.05 eV", "PBEsol": "in the edge", "RPBE": "in the edge"}, "check_of_the_k_mesh": "On the relaxations' mesh, which is about 1.5 times as coarse each way, PBEsol's binding changes by +25 meV (14%), and its energies relative to the terrace by up to 25 meV. The values' own mesh usually errs by much less.", "log10_of_the_ratio_of_the_best_step_site's_occupancy_to_the_best_terrace_site's": {"25 °C": {"r²SCAN+rVV10": 3.4, "PBEsol": 3.0, "RPBE": 2.7}, "200 °C": {"r²SCAN+rVV10": 2.1, "PBEsol": 1.9, "RPBE": 1.7}, "400 °C": {"r²SCAN+rVV10": 1.5, "PBEsol": 1.3, "RPBE": 1.2}}, "change_in_the_step's_energy_at_this_coverage_meV_per_ang": {"r²SCAN+rVV10": -25, "PBEsol": -22, "RPBE": -20}, "clean_step_energy_from_thicker_slabs_meV_per_ang": {"r²SCAN+rVV10": 179, "PBEsol": 168, "RPBE": 142}, "second_start_of_the_spin": "Where the guest kept a moment in r²SCAN+rVV10, that method began again from PBEsol's magnetic state, and the lower end counts. The two ends agreed within 0.01 eV.", "sites": [{"site": 1, "place": "in the terrace", "nearest_atoms": "4 Mo beneath the surface at 2.59 to 3.00 Å and 5 Mo of the terrace at 2.70 to 3.04 Å", "above_the_terrace's_plane_ang": -0.17, "energy_relative_to_that_in_the_terrace_eV": {"r²SCAN+rVV10": 0.0, "PBEsol": 0.0, "RPBE": 0.0}, "change_in_the_work_function_eV": {"PBEsol": 0.0}, "moment_muB": {"r²SCAN+rVV10": 3.6, "PBEsol": 2.7, "RPBE": 3.1}, "neighbours_from_the_guest_ang": ["Mo -0.90 1.28 -2.07", "Mo 0.91 -1.28 -2.06", "Mo 0.96 2.53 0.06", "Mo -2.72 -0.02 0.08", "Mo -0.89 -2.57 0.08", "Mo 2.73 0.02 0.07", "Mo -1.79 -1.27 -2.03", "Mo 1.81 1.26 -2.03", "Mo -1.76 2.48 0.04", "Mo 1.82 -2.53 0.06"]}, {"site": 2, "place": "in the edge", "nearest_atoms": "2 Mo beneath the surface at 2.48 to 2.93 Å, 1 Mo of the foot at 2.61 Å, 1 Mo of the terrace at 2.64 Å and 2 Mo of the edge at 2.68 to 2.75 Å", "beyond_the_edge_ang": -0.13, "above_the_edge_ang": -0.23, "energy_relative_to_that_in_the_terrace_eV": {"r²SCAN+rVV10": -0.2, "PBEsol": -0.18, "RPBE": -0.16}, "change_in_the_work_function_eV": {"PBEsol": -0.01}, "moment_muB": {"r²SCAN+rVV10": 3.6, "PBEsol": 2.8, "RPBE": 3.1}, "neighbours_from_the_guest_ang": ["Mo 0.86 -1.15 -2.02", "Mo -0.94 1.45 -1.95", "Mo -0.94 -2.46 0.12", "Mo 2.68 0.04 0.05", "Mo -2.75 0.02 0.04", "Mo -1.86 -1.12 -1.98", "Mo 1.76 1.42 -1.94", "Mo 1.77 -2.41 0.10"]}, {"site": 3, "place": "in the foot", "nearest_atoms": "2 Mo of the edge at 2.59 to 3.04 Å, 6 Mo beneath the surface at 2.63 to 3.10 Å, 2 Mo of the foot at 2.68 to 2.71 Å and 2 Mo of the terrace at 2.68 to 3.08 Å", "beyond_the_edge_ang": 1.29, "above_the_edge_ang": -2.26, "energy_relative_to_that_in_the_terrace_eV": {"r²SCAN+rVV10": 0.51, "PBEsol": 0.31, "RPBE": 0.37}, "change_in_the_work_function_eV": {"PBEsol": -0.01}, "moment_muB": {"r²SCAN+rVV10": 3.3, "PBEsol": 2.0, "RPBE": 2.6}, "neighbours_from_the_guest_ang": ["Mo 0.89 -1.35 2.02", "Mo 0.84 -1.25 -2.16", "Mo -0.95 1.28 -2.14", "Mo 0.91 2.52 -0.04", "Mo 2.68 0.02 0.07", "Mo -0.95 -2.54 0.03", "Mo -2.71 0.02 0.06", "Mo -1.80 -1.35 2.04", "Mo 1.75 1.28 -2.14", "Mo -1.78 2.51 -0.03", "Mo 1.75 -2.54 0.02", "Mo -1.85 -1.25 -2.15"]}, {"site": 4, "place": "added against the step", "nearest_atoms": "2 Mo of the foot at 2.49 to 2.83 Å, 1 Mo of the terrace at 2.64 Å and 1 Mo of the edge at 2.66 Å", "beyond_the_edge_ang": 2.43, "above_the_edge_ang": -0.23, "energy_relative_to_that_in_the_terrace_eV": {"r²SCAN+rVV10": -0.16, "PBEsol": 0.08, "RPBE": -0.04}, "change_in_the_work_function_eV": {"PBEsol": -0.07}, "moment_muB": {"r²SCAN+rVV10": 4.0, "PBEsol": 3.5, "RPBE": 3.6}, "neighbours_from_the_guest_ang": ["Mo 0.96 -1.14 -1.99", "Mo -0.87 1.43 -2.03", "Mo -0.88 -2.51 0.09", "Mo -1.78 -1.10 -1.91", "Mo 1.83 1.41 -2.02", "Mo 1.81 -2.48 0.06"]}, {"site": 5, "place": "added on the terrace", "nearest_atoms": "4 Mo of the terrace at 2.46 to 2.90 Å", "above_the_terrace's_plane_ang": 1.82, "energy_relative_to_that_in_the_terrace_eV": {"r²SCAN+rVV10": 0.56, "PBEsol": 0.81, "RPBE": 0.59}, "change_in_the_work_function_eV": {"PBEsol": -0.31}, "moment_muB": {"r²SCAN+rVV10": 4.0, "PBEsol": 3.5, "RPBE": 3.6}, "neighbours_from_the_guest_ang": ["Mo -0.94 1.24 -1.91", "Mo 0.92 -1.35 -1.90", "Mo 1.77 1.22 -1.87", "Mo -1.79 -1.33 -1.86"]}], "clean_slab_in_PBEsol": {"work_function_eV": 4.45, "atom_of_the_terrace": {"neighbours_within_3.3_ang": 10, "filled_d_states'_centre_relative_to_the_Fermi_level_eV": -2.32}, "atom_of_the_foot": {"neighbours_within_3.3_ang": 12, "filled_d_states'_centre_relative_to_the_Fermi_level_eV": -2.53}, "atom_of_the_edge": {"neighbours_within_3.3_ang": 8, "filled_d_states'_centre_relative_to_the_Fermi_level_eV": -2.2}}, "bulk_lattices_ang": {"r²SCAN+rVV10": {"a": 3.149}, "PBEsol": {"a": 3.128}, "RPBE": {"a": 3.174}}, "doubts": ["Some of these results are doubtful; see the notes after them."], "notes_on_the_results": {"doubts": ["The single points leave forces of up to 0.99 eV/Å in r²SCAN+rVV10 and 0.48 eV/Å in RPBE, so relaxing further in those methods would change the energy more than usual.", "In r²SCAN+rVV10 the guest's moment differs by up to 1.3 μB from that with which its site was relaxed, so the structure may not suit that state."]}, "run_times": ["r²SCAN+rVV10 fit of a bulk lattice, in VASP (1 atoms): 108 s on 16 vCPUs (AMD EPYC).", "PBEsol fit of a bulk lattice, in VASP (1 atoms): 34 s on 16 vCPUs (AMD EPYC).", "RPBE fit of a bulk lattice, in VASP (1 atoms): 27 s on 16 vCPUs (Intel Xeon).", "PBEsol relaxation of a slab, in VASP (23 atoms): 602 s on 16 vCPUs (AMD EPYC).", "PBEsol relaxation of a slab, in VASP, 5 runs (69 to 70 atoms): 1,625 to 5,306 s each on 32 vCPUs (AMD EPYC, Intel Xeon).", "PBEsol single point of a slab, in VASP, 7 runs (69 to 70 atoms): 595 to 2,775 s each on 32 vCPUs (AMD EPYC, Intel Xeon).", "r²SCAN+rVV10 single point of a slab, in VASP, 10 runs (69 to 70 atoms): 2,714 to 5,388 s each on 32 vCPUs (AMD EPYC, Intel Xeon).", "RPBE single point of a slab, in VASP, 5 runs (69 to 70 atoms): 1,843 to 2,787 s each on 32 vCPUs (AMD EPYC, Intel Xeon)."]}